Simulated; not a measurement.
{"material": "amorphous La₆₅Si₃₅ oxynitride with 12% N", "family": "silicate, aluminate and oxynitride glasses", "design": {"Al": 0, "Mg": 0, "Sr": 0, "La": 65, "Y": 0, "Sc": 0, "Ta": 0, "Ti": 0, "nitrogen": 12}, "nominal_atomic_percent": {"La": 25.19, "Si": 13.56, "O": 53.89, "N": 7.35}, "method": "One small cell of this glass, which a learned potential quenched from the melt. r²SCAN in the DFT code relaxed the atoms without spin, in a cell whose volume the potential had set, and HSE06 was run on the result. A gap lies between a cell's highest filled and lowest empty levels at Γ, so tail and defect states count. The formation energy is from the elements' crystals and O₂ and N₂ molecules, with no correction. The quench is many orders of magnitude faster than any real melt's, and the glass has no hydrogen or pores, so a deposited film may be denser or lighter. This composition may crystallise, unmix or lose nitrogen when it is really melted.", "check_against_measurements": "None of these values has been checked against measurements.", "atoms_in_the_cell": {"La": 20, "N": 6, "O": 43, "Si": 11}, "shows_crystalline_order": false, "formation_energy_ev_per_atom": -3.211, "r2scan_gap_ev": 3.65, "hse06_gap_ev": 4.631, "relaxation": {"converged": true, "steps": 12, "energy_change_ev": -0.215, "largest_force_left_ev_per_angstrom": 0.057}, "structure_from_the_learned_potential": {"cubic_cell_side_angstrom": 10.693, "positions_angstrom": {"La": [[2.233, 7.518, 0.021], [1.657, 1.929, 3.974], [1.591, 1.049, 10.29], [6.194, 9.13, 6.662], [5.615, 6.114, 0.926], [10.242, 5.008, 10.557], [8.034, 4.07, 3.168], [8.501, 1.52, 5.821], [4.09, 9.758, 2.948], [8.031, 1.849, 9.628], [7.294, 4.874, 6.998], [4.572, 2.597, 1.073], [0.944, 5.367, 6.118], [4.667, 1.958, 7.745], [8.599, 8.841, 1.241], [5.387, 9.894, 10.327], [4.334, 5.33, 4.866], [0.051, 9.223, 4.316], [9.711, 9.684, 8.455], [2.445, 9.285, 7.311]], "N": [[8.032, 7.712, 7.785], [10.3, 1.461, 8.342], [6.827, 1.792, 3.805], [10.546, 8.357, 6.545], [3.692, 4.748, 7.741], [1.413, 5.802, 1.695]], "O": [[4.598, 10.102, 8.107], [2.197, 10.081, 4.2], [2.936, 6.881, 6.265], [7.244, 7.4, 2.519], [5.595, 8.202, 4.426], [1.411, 9.465, 9.414], [6.634, 5.736, 4.422], [1.456, 5.17, 9.273], [3.999, 5.134, 2.527], [3.06, 2.865, 9.605], [8.59, 10.354, 3.545], [0.281, 6.656, 4.173], [4.149, 8.178, 1.101], [2.301, 3.151, 1.835], [10.112, 2.725, 0.385], [2.194, 0.964, 7.527], [3.534, 7.498, 8.702], [9.525, 7.448, 10.07], [7.007, 2.705, 7.701], [8.406, 3.699, 5.38], [0.047, 8.097, 2.044], [7.841, 10.585, 7.253], [8.171, 7.791, 5.12], [9.444, 5.842, 6.581], [8.382, 1.445, 1.669], [6.478, 4.013, 1.359], [0.371, 0.642, 1.745], [1.021, 3.003, 6.277], [3.784, 5.216, 10.484], [6.406, 10.393, 1.979], [5.208, 0.548, 5.623], [5.431, 6.621, 6.938], [8.042, 5.403, 9.385], [8.165, 10.28, 10.173], [6.921, 7.685, 10.307], [4.995, 3.155, 5.393], [4.131, 1.576, 3.41], [5.707, 1.519, 9.942], [3.564, 0.328, 0.766], [9.504, 5.698, 2.048], [2.129, 4.427, 4.087], [10.16, 2.69, 3.148], [0.163, 0.695, 5.741]], "Si": [[0.724, 1.595, 7.073], [7.472, 0.611, 2.816], [9.995, 1.851, 1.772], [6.933, 7.323, 4.094], [0.144, 6.52, 2.572], [2.41, 4.666, 2.449], [9.133, 7.436, 6.513], [3.929, 6.416, 7.555], [8.089, 7.051, 9.328], [5.305, 1.776, 4.549], [2.97, 4.481, 9.264]]}}, "structure_relaxed_by_dft": {"cubic_cell_side_angstrom": 10.693, "positions_angstrom": {"La": [[2.279, 7.492, 10.672], [1.733, 1.888, 4.142], [1.594, 1.057, 10.292], [6.231, 9.141, 6.597], [5.691, 6.165, 1.03], [10.234, 5.031, 10.565], [8.071, 3.985, 3.084], [8.657, 1.677, 5.864], [4.081, 9.781, 2.923], [8.016, 1.986, 9.739], [7.259, 4.898, 6.982], [4.562, 2.621, 1.11], [0.961, 5.41, 6.112], [4.667, 1.952, 7.8], [8.723, 8.998, 1.175], [5.46, 9.91, 10.314], [4.356, 5.288, 4.798], [10.677, 9.196, 4.371], [9.687, 9.74, 8.357], [2.458, 9.37, 7.301]], "N": [[8.015, 7.726, 7.785], [10.322, 1.543, 8.48], [6.864, 1.697, 3.968], [10.578, 8.273, 6.563], [3.607, 4.8, 7.699], [1.44, 5.791, 1.706]], "O": [[4.644, 10.165, 8.141], [2.109, 10.167, 4.08], [2.943, 6.926, 6.162], [7.387, 7.548, 2.458], [5.68, 8.261, 4.361], [1.421, 9.499, 9.34], [6.571, 5.757, 4.117], [1.503, 5.249, 9.363], [3.982, 4.939, 2.481], [3.098, 2.965, 9.679], [8.575, 10.244, 3.489], [0.291, 6.642, 4.18], [4.154, 8.144, 1.123], [2.189, 3.06, 1.889], [9.983, 2.848, 0.635], [2.265, 1.104, 7.66], [3.52, 7.566, 8.599], [9.512, 7.488, 10.071], [7.121, 2.711, 7.691], [8.344, 3.834, 5.297], [0.061, 8.075, 2.06], [7.962, 10.501, 6.916], [8.186, 7.648, 5.134], [9.471, 5.782, 6.719], [8.256, 1.417, 1.716], [6.505, 3.987, 1.326], [0.02, 0.381, 1.343], [0.899, 2.971, 6.286], [3.901, 5.358, 10.414], [6.327, 10.416, 2.009], [5.0, 0.521, 5.653], [5.415, 6.604, 6.851], [8.033, 5.421, 9.387], [8.03, 10.371, 10.037], [6.89, 7.701, 10.289], [5.04, 3.141, 5.46], [4.165, 1.622, 3.424], [5.704, 1.572, 9.938], [3.562, 0.322, 0.798], [9.539, 5.644, 2.078], [2.113, 4.425, 4.114], [10.182, 2.232, 3.294], [0.289, 0.515, 6.015]], "Si": [[0.749, 1.617, 7.212], [7.419, 0.543, 2.893], [9.897, 1.691, 1.791], [6.989, 7.347, 3.999], [0.161, 6.509, 2.577], [2.359, 4.587, 2.458], [9.154, 7.373, 6.555], [3.905, 6.459, 7.462], [8.076, 7.07, 9.338], [5.3, 1.747, 4.615], [3.016, 4.562, 9.279]]}}, "run_times": ["a learned potential's quench at 7 K/ps in LAMMPS, 4 melts to a run, 4 runs (400 atoms): 2,593 to 2,724 s each on 4 vCPUs (AMD EPYC).", "a learned potential's quench of 6 small cells in LAMMPS (80 atoms): 205 s on 4 vCPUs (AMD EPYC).", "r²SCAN relaxation, 6 runs (80 atoms): 35 to 136 s each on 16 vCPUs (AMD EPYC, Intel Xeon).", "r²SCAN single point, 6 runs (80 atoms): 7 to 15 s each on 16 vCPUs (AMD EPYC, Intel Xeon).", "HSE06 single point, 6 runs (80 atoms): 22 to 26 s each on 16 vCPUs (AMD EPYC, Intel Xeon)."]}